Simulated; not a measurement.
{"formula": "Ba2RuOF6", "space_group": "Cc", "property": "surface energy and band edges", "of": {"face": "(3 1 -1)", "terminations": ["F (out of Ba2F), with O (out of OF) at 1.14 Å and F at 1.66 Å beneath it as cut", "2 F, with F (out of OF) at 0.10 Å, F at 0.67 Å, F at 0.78 Å, RuF at 1.15 Å, 2 Ba (out of Ba2F) at 1.30 Å and Ba at 1.87 Å beneath it as cut"]}, "method": {"name": "r²SCAN on a slab", "program": "dft"}, "notes": ["The cut isn't flat, but goes round some atoms.", "The cut breaks 19.4 Ba–F (2.69 to 2.97 Å) and 1.1 Ru–O (1.82 Å) bonds per nm², for the two new faces together.", "The slab's two sides differ, so its energy and stress are their means, and any pair of numbers is in the order of the terminations.", "The slab is bare and stoichiometric. A learned potential (PET-OMat) chose its cut."], "caution": "Some of these results are doubtful; see the notes after them.", "values": {"mean_surface_energy_J_per_m2": null, "ionisation_energy_eV": null, "electron_affinity_eV": null}, "structure": {"cell": {"a": 11.495, "b": 9.312, "c": 7.135, "beta": 125.66}, "sites": [["Ba", "4a", 0, 0.1204, 0], ["Ba", "4a", 0.2012, 0.3312, 0.6565], ["Ru", "4a", 0.3725, 0.0027, 0.5367], ["O", "4a", 0.3669, 0.0388, 0.7821], ["F", "4a", -0.0027, 0.1537, 0.3674], ["F", "4a", 0.0634, 0.4072, 0.1817], ["F", "4a", 0.1783, 0.09, 0.8711], ["F", "4a", 0.2769, 0.1924, 0.3923], ["F", "4a", 0.3175, 0.4612, 0.0513], ["F", "4a", 0.4708, 0.1799, 0.1883]], "relaxed_in": "r²SCAN", "starting_structure": "a guess, made by putting other elements into another crystal's structure, and relaxing or resizing it with learned potentials", "slab": {"atoms": 100, "thickness_A": 17.7, "surface_cell": {"a": 7.6, "b": 11.73, "gamma": 100.6}}}, "ground_state": {"method": "r²SCAN", "program": "dft", "energy_above_hull_meV_per_atom": 6, "magnetic_order": "none"}, "notes_on_the_results": {"notes": ["As cut, the slab seems to have an electric field inside, from a polar cut or from charge that passes between its sides, and it wasn't relaxed. Another termination of this face needn't have one. Such a field tilts a slab's levels, and makes its energy depend on its thickness. So its figures are unreliable, and none is given as a value.", "The remaining notes are on the crystal's structure and ground state.", "In r²SCAN, a gap as narrow as this crystal's is often half the real one, or less."], "on_the_method": {"known_error": "None applies, since it gives no value."}}, "run_times": {"this_property": ["The learned potential PET-OMat, first guess at the structure, which DFT may not use (20 atoms): 11 s on 4 vCPUs (AMD EPYC).", "The learned potential PET-OMat, screening and relaxations of candidate slabs, 5 runs (at most 128 atoms): from 2.9 min (1 face) to 9.6 min (12 faces) on 16 vCPUs (AMD EPYC), summing to 24 min.", "r²SCAN relaxation in a fixed cell, 2 runs (12 k-points, cell with vacuum, 8 steps): 74 s (60 atoms) and 2.8 min (100 atoms) on 16 vCPUs (AMD EPYC).", "r²SCAN single point, 22 runs: from 16 s (20 atoms, 96 k-points) to 9.3 min (120 atoms, 32 k-points, cell with vacuum) on 16 vCPUs (AMD EPYC), summing to 49 min.", "r²SCAN single point with band energies (100 atoms, 12 k-points, bands at 17 k-points, cell with vacuum): 2.5 min on 16 vCPUs (AMD EPYC).", "r²SCAN single point with band energies, 2 runs (20 atoms, bands at 1 k-point): 13 s (45 k-points) and 16 s (60 k-points) on 4 vCPUs (AMD EPYC).", "HSE06 single point with band energies (20 atoms, 45 k-points, bands at 4 k-points): 60 s on 16 vCPUs (AMD EPYC).", "HSE06 single point (20 atoms, 45 k-points): 3.5 min on 16 vCPUs (AMD EPYC).", "HSE06 single point with band energies, 27 runs (20 atoms, 45 k-points): from 73 s (bands at 10 k-points) to 3.0 min (bands at 14 k-points) on 16 vCPUs (AMD EPYC), summing to 47 min.", "HSE06 single point (60 atoms, 6 k-points, cell with vacuum): 3.7 min on 16 vCPUs (AMD EPYC).", "Together these used 36 vCPU-hours.", "These runs were for 6 cuts of its faces together."]}}